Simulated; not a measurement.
{"formula": "CsCe2Se5", "space_group": "Cmcm", "property": "plasma frequency and Fermi velocity", "method": {"name": "r²SCAN+rVV10", "program": "The DFT code and BoltzTraP2 26.3.1", "known_error": "In our tests on 28 metals, its plasma frequencies missed the measured ones by 13% in the median and were mostly too high, most of all in the magnets Fe and FeSn, at 1.7 and 2.6 times the measured."}, "notes": ["BoltzTraP2 interpolated the bands from 197 irreducible k-points. The sums over the Fermi surface are at 300 K, without spin–orbit coupling. The plasma frequency is Drude's, unscreened. All electrons are taken to have one mean free path λ, which isn't calculated. Correlations that make electrons heavier are left out.", "These are the figures of the magnetic order that is given, and can change much with that order.", "Where Ce's 4f states lie at the Fermi level, their correlation can make the real velocity and plasma frequency far lower.", "The remaining notes are on the crystal's structure and ground state.", "r²SCAN leaves the 4f electron of trivalent Ce at the Fermi level, which can make an insulator a metal. A partly filled 4f shell has several states in r²SCAN, and a calculation can end in one that is up to 0.1 eV per atom above the lowest.", "r²SCAN+rVV10 can give a metal moments that are too large, or that the real one lacks, and can choose the wrong order."], "caution": "Some of these results are doubtful; see the notes after them.", "structure": {"cell": {"a": 4.221, "b": 21.589, "c": 11.209}, "sites": [["Cs", "4c", 0, 0.1596, 0.25], ["Ce", "4a", 0, 0, 0], ["Ce", "4c", 0, 0.3735, 0.25], ["Se", "4c", 0, 0.9728, 0.25], ["Se", "8f", 0, 0.2082, 0.6446], ["Se", "8f", 0, 0.4096, 0.5122]], "relaxed_in": "r²SCAN+rVV10", "starting_structure": "a guess, made by putting other elements into another crystal's structure, and relaxing or resizing it with learned potentials"}, "values": {"plasma_frequency_eV": 0.44, "rms_fermi_velocity_1e5_m_per_s": 0.41, "resistivity_times_mean_free_path_1e-16_ohm_m2": 166, "lowest_plasma_frequency_eV": 0.02, "highest_plasma_frequency_eV": 0.76, "resistivity_times_mean_free_path_along_best_axis_1e-16_ohm_m2": 56.1, "resistivity_times_mean_free_path_along_worst_axis_1e-16_ohm_m2": null, "spin_polarisation_of_current_percent": 89}, "ground_state": {"method": "r²SCAN+rVV10", "program": "dft", "energy_above_hull_meV_per_atom": 11, "magnetic_order": "ferrimagnetic", "kind_of_order_is_decided_in_this_method": false}, "notes_on_the_results": {"notes": ["The plasma frequency is 0.76 eV along a, 0.03 along c and 0.02 along b, with a root mean square of 0.44.", "The resistivity times λ is 56.1 × 10⁻¹⁶ Ω m² along a, 4600 along c and 16000 along b, with a harmonic mean of 166. A product of over 999 isn't given as a value, since it is only rough, and the k-mesh's noise can make it far too low.", "The mean plasma frequency is 0.43 eV for the majority spin and 0.10 eV for the minority spin, which add in squares. In these sums the two spins have 0.31 and 1.10 states per eV and atom, with root-mean-square velocities of 0.84 and 0.11 × 10⁵ m/s. With one relaxation time, the current's spin polarisation is 89%, in favour of the majority spin.", "A plasma frequency under 0.2 eV may be mostly the k-mesh's noise.", "The remaining notes are on the crystal's structure and ground state.", "The magnetic order is undecided, since the lowest states are too close to rank with confidence."]}, "run_times": {"this_property": ["r²SCAN+rVV10 single point with band energies, 8 runs (16 atoms, 192 k-points, spin-polarised): from 4.8 min (bands at 45 k-points) to 13 min (bands at 197 k-points) on 16 vCPUs (Intel Xeon), summing to 63 min.", "BoltzTraP2, band interpolation and Boltzmann transport, 3 runs (16 atoms, 6 bands): from 2 s (45 irreducible k-points) to 3 s (197 irreducible k-points) on 4 vCPUs (AMD EPYC), summing to 7 s.", "Together these used 17 vCPU-hours."]}}